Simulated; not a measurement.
{"material": "P6₃/mmc Ti₂AlC(0001) on Immm K₂PtS₂(011)", "family": "metals on semiconductors and insulators", "design": {"substrate": "K2PtS2", "film": "Ti2AlC", "fit": 1}, "method": "One abrupt interface between two stoichiometric slabs in vacuum, at 0 K, with the film strained to the substrate. Indices are on the axes of each space group's standard setting. Each crystal was relaxed beforehand in r²SCAN+rVV10 in VASP. The learned potential PET-MAD ranked its faces and endings, and with D3 chose the arrangement, and but for magnetic metals and some other magnets set the film's thinning and inner displacements and each slab's far face, which DFT holds as they are. r²SCAN+rVV10 in our DFT code (PAW, 480 eV, dipole correction) relaxed up to 6 Å on each side of the interface, and the same atoms of each slab alone, for up to three pairs of endings. The values are those of the pair with the highest work of separation less the cost of its two cuts, which is the potential's less what the bare slabs gain in DFT. Band edges are those of the unstrained bulk crystals in HSE06, plus any spin–orbit shift from r²SCAN in VASP, lined up by the atoms' potentials in each slab's middle, and followed to the interface along any field there.", "check_against_measurements": {"summary": "The barriers were compared with published measurements on 249 pairs, whatever face was measured and with a pair's two barriers related by its measured gap, and were 0.45 eV off for electrons and 0.53 for holes (root mean square), with the largest misses on wide gaps. Their differences between two substrates under one metal beat predicting none, though for electrons only narrowly without the gaps of over 5 eV, but those between two metals on one substrate didn't: they were 0.44 eV off against 0.38, though 70% of those measured at 0.2 eV or more had the right sign. The works were compared with those of 62 pairs, mostly from liquid drops on ceramics or glass and then raised by 28% (the median by which the solid metals' calculated surface energies exceed their liquids' measured surface tensions), and were 0.76 J/m² too high on average, most of all on nitrides, SiC and diamond, and their differences were worse than predicting none (1.04 against 0.54 J/m²). The dipole is unchecked. Where two metals' barriers were calculated to differ by 0.65 eV or more, the measured difference was typically a third of that, so a ranking of metals is the calculation's, and may not hold in real contacts. The 25 electron barriers that were calculated at 0.6 eV or less, with 1.5 eV or more for holes, were 0.5 eV too low on average. About a fifth of the library was added after this comparison: most of its magnets, ordered alloys and semimetals, every crystal of over 24 atoms, and those with Pr, Nd or a noble gas. Eleven electron barriers with those metals, seven of them Cr's, were then 0.77 eV off, or 0.43 without Cr on BN, which was 2.2 eV too low. Three more were stopped unfinished.", "properties": {"electron barrier": {"bar": "missed, with an error in a change of substrate of 0.63 eV, against a bar of 0.40 and 1.31 for predicting no change", "least_change_taken_as_resolved": "0.65 eV"}, "hole barrier": {"bar": "missed, with an error in a change of substrate of 0.80 eV, against a bar of 0.40 and 1.71 for predicting no change", "least_change_taken_as_resolved": "0.8 eV"}}, "failed": {"a barrier's change between two metals on one substrate": "an error of 0.44 eV, against a bar of 0.40 and 0.38 for predicting no change", "work of separation": "an error in a change of 1.04 J/m², against a bar of 0.45 and 0.54 for predicting no change"}}, "known_limit": "Against measurements of liquid metals on crystals with a gap, this method's works of separation did worse than predicting no change. They are those of ideal, clean faces, and can be many times the measured ones, above all on diamond, SiC and nitrides. Our DFT code often warns that a k-mesh, which is shifted off Γ, lacks the crystal's symmetry. For 107 bulk crystals with that warning, the HSE06 gaps were within 0.1 eV of VASP's. Its effect on the slabs is untested.", "warnings": ["Nothing tests how far the two crystals would react in time, or whether this interface could be grown. Other faces, endings or oxygen contents can give very different values."], "caution": "Some of these results are doubtful; see the notes after them.", "substrate": {"formula": "K2PtS2", "space_group": "Immm", "lattice_lengths_A": [3.61, 7.057, 9.307], "face": "(011)", "cells_in_the_ending": 1, "outer_planes_before_relaxing": "K, S at 0.5 Å, Pt at 1.7 Å, S at 3.0 Å", "on_the_relaxed_bare_face": "each element's outermost atom lies at a depth of 0.0 Å for K, 0.3 Å for S and 1.6 Å for Pt", "hse06_gap_eV": 2.4, "r2scan_rvv10_gap_without_spin_orbit_coupling_eV": 1.49, "spin_orbit_coupling_included": true, "bare_ionisation_energy_eV": 3.67, "bare_electron_affinity_eV": 1.27}, "film": {"formula": "Ti2AlC", "space_group": "P6_3/mmc", "lattice_lengths_A": [3.052, 3.052, 13.682], "face": "(0001)", "cells_in_the_ending": 1, "outer_planes_before_relaxing": "Ti, C at 1.1 Å, Ti at 2.3 Å", "on_the_relaxed_bare_face": "each element's outermost atom lies at a depth of 0.0 Å for Ti, 1.1 Å for C and 4.6 Å for Al", "note": "The lattice lengths are the unstrained crystal's, and the bare levels the strained film's.", "bare_work_function_eV": 4.81}, "fit": "8 cells of Ti₂AlC(0001) on 3 of K₂PtS₂(011), with [11-20] along [11-1], in 63.3 Å² and 124 atoms; the film is strained by +0.3% and −2.3% in the plane and +0.6% along its normal", "values": {"electron_barrier_eV": 0.31, "hole_barrier_eV": 2.09, "work_of_separation_J_per_m2": 2.22, "shortest_distance_across_A": 2.33, "interface_dipole_eV": 3.23}, "standard_errors": {"electron_barrier_eV": 0.2, "hole_barrier_eV": 0.2, "interface_dipole_eV": 0.2}, "definitions": {"electron_barrier_eV": "The substrate's conduction edge less the Fermi level.", "hole_barrier_eV": "The Fermi level less the substrate's valence edge.", "work_of_separation_J_per_m2": "The energy to part the interface into two relaxed slabs, with the film still strained.", "shortest_distance_across_A": "The shortest distance between an atom of the substrate and one of the film.", "interface_dipole_eV": "How far joining raises the film's levels against the substrate's, from where a common vacuum level puts them.", "standard_errors": "Rough allowances for tied endings, a field in a slab, charge in r²SCAN's bands or a semimetal's gap on the k-mesh. They aren't statistical, and leave out the method's own error."}, "search": ["the learned potential PET-MAD, with D3's dispersion, relaxed 32 placings of 2 pairs of endings, and has a work of separation of 2.54 J/m² for this one", "K₂PtS₂ ends, before relaxing and in one cell of its face, in K, S at 0.5 Å, Pt at 1.7 Å, S at 3.0 Å", "Ti₂AlC ends, before relaxing and in one cell of its face, in Ti, C at 1.1 Å, Ti at 2.3 Å"], "other_endings": [], "bonding": "shortest distance across 2.33 Å (Ti–S, the film's atom first); contacts within 1.17 times their covalent radii and 0.7 Å of both atoms' shortest: Ti–S 14.2 per nm² at 2.33–2.73 Å, Ti–Pt 6.3 per nm² at 2.44–3.29 Å", "structure": {"cell_A": [[1.805, 5.84, 0.0], [-9.025, 5.84, 0.0], [0.0, 0.0, 48.0]], "symbols": "K S Pt S K K S Pt S K K S Pt S K K S Pt S K K S Pt S K K S Pt S K K S Pt S K K S Pt S K K S Pt S K K S Pt S K K S Pt S K K S Pt S K Al Ti C Ti Al Ti C Ti Al Ti C Ti Al Ti C Ti Al Ti C Ti Al Ti C Ti Al Ti C Ti Al Ti C Ti Al Ti C Ti Al Ti C Ti Al Ti C Ti Al Ti C Ti Al Ti C Ti Al Ti C Ti Al Ti C Ti Al Ti C Ti", "substrate_atoms": 60, "positions_from_the_learned_potential_A": [[-5.42, 7.13, 7.04], [-5.42, 3.86, 7.41], [-7.23, 4.74, 8.65], [-5.42, 5.67, 9.88], [-3.61, 8.32, 10.41], [-7.22, 5.43, 12.53], [-5.42, 8.06, 13.04], [-3.61, 8.99, 14.26], [-5.42, 9.92, 15.48], [-5.42, 6.71, 15.99], [-5.42, 3.86, 18.15], [-3.61, 6.49, 18.66], [-5.42, 7.42, 19.88], [-3.61, 8.34, 21.11], [-7.22, 5.14, 21.61], [-5.4, 8.13, 23.5], [-5.26, 4.95, 24.26], [-3.61, 5.37, 25.94], [-5.12, 5.31, 27.77], [-3.98, 8.51, 26.41], [-0.0, 1.29, 7.04], [-7.22, 9.7, 7.41], [-0.01, 4.74, 8.65], [-7.22, 11.51, 9.88], [-7.22, 8.32, 10.41], [-0.0, 5.43, 12.53], [-0.0, 2.22, 13.04], [-7.22, 8.99, 14.26], [-0.0, 4.08, 15.48], [-0.0, 0.87, 15.99], [-7.22, 9.7, 18.15], [-7.22, 6.49, 18.66], [-0.0, 1.58, 19.88], [-7.22, 8.34, 21.11], [-0.0, 5.14, 21.61], [-0.14, 2.26, 23.7], [-7.29, 9.99, 25.25], [-6.53, 9.85, 27.58], [-0.55, 1.03, 27.82], [-7.18, 6.62, 26.08], [-1.81, 7.13, 7.04], [-1.81, 3.86, 7.41], [-3.62, 4.74, 8.65], [-1.81, 5.67, 9.88], [-1.81, 2.48, 10.41], [-3.61, 5.43, 12.53], [-1.81, 8.06, 13.04], [-1.81, 3.15, 14.26], [-3.61, 4.08, 15.48], [-1.81, 6.71, 15.99], [-1.81, 3.86, 18.15], [-0.0, 6.49, 18.66], [-1.81, 7.42, 19.88], [-1.81, 2.5, 21.11], [-3.61, 5.14, 21.61], [-1.86, 8.14, 23.48], [-1.67, 5.14, 24.55], [-0.06, 5.23, 26.42], [-2.02, 5.98, 27.62], [-2.32, 2.74, 26.41], [-7.05, 7.25, 40.96], [-7.4, 8.96, 38.71], [0.35, 1.91, 37.55], [-7.02, 7.26, 36.39], [-7.38, 8.97, 34.13], [-7.01, 7.25, 31.9], [0.33, 1.87, 30.79], [-7.41, 8.94, 29.63], [-5.02, 5.06, 40.96], [-5.37, 6.77, 38.71], [-6.65, 5.56, 37.55], [-4.99, 5.07, 36.39], [-5.35, 6.78, 34.13], [-4.97, 5.06, 31.86], [-6.63, 5.55, 30.72], [-5.37, 6.8, 29.6], [-2.99, 2.87, 40.96], [-3.34, 4.58, 38.71], [-4.61, 3.37, 37.55], [-2.96, 2.88, 36.39], [-3.32, 4.59, 34.13], [-2.96, 2.9, 31.84], [-4.61, 3.39, 30.67], [-3.34, 4.62, 29.48], [-0.95, 0.68, 40.96], [-1.31, 2.39, 38.71], [-0.78, 7.02, 37.55], [-0.93, 0.69, 36.39], [-1.29, 2.4, 34.13], [-0.94, 0.67, 31.91], [-0.78, 6.99, 30.7], [-1.29, 2.37, 29.64], [-6.14, 10.17, 40.96], [-8.3, 6.04, 38.71], [1.25, 4.83, 37.55], [-6.12, 10.18, 36.39], [-8.29, 6.05, 34.13], [-6.11, 10.18, 31.9], [1.24, 4.82, 30.73], [-8.32, 5.99, 29.61], [-4.11, 7.98, 40.96], [-4.47, 9.69, 38.71], [-5.74, 8.48, 37.55], [-4.08, 7.99, 36.39], [-4.45, 9.7, 34.13], [-4.07, 8.01, 31.85], [-5.75, 8.49, 30.75], [-4.51, 9.73, 29.5], [-2.08, 5.79, 40.96], [-2.44, 7.5, 38.71], [-3.71, 6.29, 37.55], [-2.05, 5.8, 36.39], [-2.42, 7.51, 34.13], [-2.05, 5.79, 31.85], [-3.7, 6.29, 30.69], [-2.41, 7.51, 29.56], [-0.05, 3.6, 40.96], [-0.41, 5.31, 38.71], [-1.68, 4.1, 37.55], [-0.02, 3.61, 36.39], [-0.39, 5.32, 34.13], [-0.04, 3.62, 31.88], [-1.68, 4.12, 30.68], [-0.39, 5.32, 29.48]], "relaxed_positions_A": [[-5.42, 7.13, 7.04], [-5.42, 3.86, 7.41], [-7.23, 4.74, 8.65], [-5.42, 5.67, 9.88], [-3.61, 8.32, 10.41], [-7.22, 5.43, 12.53], [-5.42, 8.06, 13.04], [-3.61, 8.99, 14.26], [-5.42, 9.92, 15.48], [-5.42, 6.71, 15.99], [-5.42, 3.86, 18.15], [-3.61, 6.49, 18.66], [-5.42, 7.42, 19.88], [-3.61, 8.34, 21.11], [-7.22, 5.14, 21.61], [-5.42, 8.11, 23.54], [-5.3, 4.91, 24.22], [-3.66, 5.33, 25.93], [-5.08, 5.26, 27.83], [-4.31, 8.58, 26.48], [-0.0, 1.29, 7.04], [-7.22, 9.7, 7.41], [-0.01, 4.74, 8.65], [-7.22, 11.51, 9.88], [-7.22, 8.32, 10.41], [0.0, 5.43, 12.53], [0.0, 2.22, 13.04], [-7.22, 8.99, 14.26], [0.0, 4.08, 15.48], [0.0, 0.87, 15.99], [-7.22, 9.7, 18.15], [-7.22, 6.49, 18.66], [0.0, 1.58, 19.88], [-7.22, 8.34, 21.11], [0.0, 5.14, 21.61], [-0.19, 2.25, 23.86], [-7.35, 10.24, 25.0], [-7.11, 10.34, 27.69], [0.2, 2.0, 27.93], [-7.13, 6.44, 26.04], [-1.81, 7.13, 7.04], [-1.81, 3.86, 7.41], [-3.62, 4.74, 8.65], [-1.81, 5.67, 9.88], [-1.81, 2.48, 10.41], [-3.61, 5.43, 12.53], [-1.81, 8.06, 13.04], [-1.81, 3.15, 14.26], [-3.61, 4.08, 15.48], [-1.81, 6.71, 15.99], [-1.81, 3.86, 18.15], [0.0, 6.49, 18.66], [-1.81, 7.42, 19.88], [-1.81, 2.5, 21.11], [-3.61, 5.14, 21.61], [-1.87, 8.18, 23.57], [-1.86, 5.17, 24.38], [-0.17, 5.18, 26.23], [-1.97, 5.9, 27.6], [-2.3, 2.6, 26.49], [-7.01, 7.22, 41.03], [-7.37, 8.93, 38.78], [0.38, 1.88, 37.61], [-6.98, 7.23, 36.46], [-7.35, 8.94, 34.2], [-6.98, 7.22, 31.94], [0.35, 1.86, 30.89], [-7.37, 8.92, 29.66], [-4.98, 5.03, 41.03], [-5.34, 6.74, 38.78], [-6.61, 5.53, 37.61], [-4.95, 5.04, 36.46], [-5.32, 6.75, 34.2], [-4.95, 5.03, 31.91], [-6.62, 5.53, 30.74], [-5.33, 6.77, 29.65], [-2.95, 2.84, 41.03], [-3.3, 4.55, 38.78], [-4.58, 3.34, 37.61], [-2.92, 2.85, 36.46], [-3.29, 4.56, 34.2], [-2.93, 2.85, 31.9], [-4.6, 3.34, 30.72], [-3.33, 4.54, 29.54], [-0.92, 0.65, 41.03], [-1.27, 2.36, 38.78], [-0.74, 6.99, 37.61], [-0.89, 0.66, 36.46], [-1.26, 2.37, 34.2], [-0.93, 0.64, 31.95], [-0.76, 6.94, 30.72], [-1.27, 2.34, 29.7], [-6.11, 10.14, 41.03], [-8.27, 6.01, 38.78], [1.29, 4.8, 37.61], [-6.08, 10.15, 36.46], [-8.25, 6.02, 34.2], [-6.08, 10.16, 31.95], [1.27, 4.78, 30.82], [-8.32, 5.99, 29.61], [-4.08, 7.95, 41.03], [-4.43, 9.66, 38.78], [-5.71, 8.45, 37.61], [-4.05, 7.96, 36.46], [-4.42, 9.67, 34.2], [-4.04, 7.97, 31.92], [-5.71, 8.46, 30.8], [-4.47, 9.68, 29.58], [-2.05, 5.76, 41.03], [-2.4, 7.47, 38.78], [-3.68, 6.26, 37.61], [-2.02, 5.77, 36.46], [-2.39, 7.48, 34.2], [-2.03, 5.75, 31.89], [-3.67, 6.25, 30.72], [-2.39, 7.48, 29.59], [-0.02, 3.57, 41.03], [-0.37, 5.28, 38.78], [-1.65, 4.07, 37.61], [0.01, 3.58, 36.46], [-0.36, 5.29, 34.2], [-0.02, 3.6, 31.95], [-1.64, 4.07, 30.71], [-0.34, 5.23, 29.51]], "largest_force_eV_per_A": 0.051}, "notes_on_the_results": {"warnings": ["The Fermi level has reached r²SCAN's own conduction band, whose carriers hold it back, so the barriers are less sure. The edges are read just behind the relaxed atoms.", "The joined cell has rearranged, moving an atom of K in K₂PtS₂ by 3.2 Å, and another search could end elsewhere.", "The crystals have begun to react or mix, and the values include that. These atoms have lost at least half of their shortest bonds to their own crystal, and are bonded to the other: 2 S of K₂PtS₂ (from Pt to Ti) and 1 Pt of K₂PtS₂ (from S to Ti)."]}, "run_times": ["structure search with the learned potential PET-MAD and D3 (124 atoms): 255 s on 16 vCPUs (AMD EPYC).", "r²SCAN+rVV10 potentials and edges of a bulk crystal in our DFT code (5 atoms): 10 s on 16 vCPUs (Intel Xeon).", "HSE06 band edges of a bulk crystal in our DFT code (5 atoms): 16 s on 16 vCPUs (Intel Xeon).", "r²SCAN+rVV10 relaxation of a slab in our DFT code, 3 runs (60 to 124 atoms): 52 to 1,750 s each on 16 vCPUs (AMD EPYC, Intel Xeon).", "r²SCAN+rVV10 single point of a slab in our DFT code, 3 runs (60 to 124 atoms): 67 to 440 s each on 16 vCPUs (AMD EPYC, Intel Xeon)."]}